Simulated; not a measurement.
{"series": "Adsorption of NHx on fluorinated monoclinic HfO₂(-111), with 18.3 F per nm²", "what_changes": "the number of H", "about": "These values are gathered from the members' own records, and the series may have further members that aren't given here. A pair of members is compared in the methods that have both. The methods disagree on it if two put it in opposite orders, each by more than any stated margin, and it's otherwise too close to tell if one is within that margin. Signs are counted likewise. A percentage is null where the mean size is within the margin. Agreement between methods doesn't show that they're right.", "quantities": [{"quantity": "adsorption energy, in eV", "methods_and_checks": ["Plane-wave PAW DFT, with one adsorbate in a periodic slab's cell. A learned potential proposed the poses, r²SCAN+rVV10 relaxed the best, and the other functionals took its lowest structure, which they relaxed again on metals and left as it was elsewhere, so another form may be lower in them. Each value is for the lowest structure found in which the adsorbate stays whole, counted from the clean slab and the free adsorbate, and is negative for binding. A member that reacted in every start, or in effect in its lowest structure, is missing. Reactions weren't searched for and no barrier was calculated, so a member with no remark on a lower product may be only metastable too. Members can also differ in their cell, as each one's coverage shows, and unlike surfaces in their slab's thickness and in how fully they're ended."], "members": [{"member": "N", "note": "0.8 per nm²; N bonded to the surface's Hf at 2.16 Å, with 4 Hf–O and 1 Hf–F bonds of the slab opened, reaching below the outermost atoms; counted from a metastable form of the clean slab; its class is unchecked against measurements", "r²SCAN+rVV10": -0.61, "rev-vdW-DF2": -1.11, "RPBE-D3": -1.19, "HSE06-D3": -0.73, "ωB97M-V": -0.44}, {"member": "NH", "note": "0.8 per nm²; N bonded to the surface's Hf at 2.21 Å, with 4 Hf–O and 2 Hf–F bonds of the slab opened, reaching below the outermost atoms; counted from a metastable form of the clean slab; its class is unchecked against measurements", "r²SCAN+rVV10": -1.48, "rev-vdW-DF2": -1.89, "RPBE-D3": -1.92, "HSE06-D3": -1.66, "ωB97M-V": -1.45}, {"member": "NH2", "note": "0.8 per nm²; N bonded to the surface's Hf at 2.35 Å, with 1 Hf–F bond of the slab opened; counted from a metastable form of the clean slab; its class is unchecked against measurements", "r²SCAN+rVV10": -1.18, "rev-vdW-DF2": -1.04, "RPBE-D3": -0.83, "HSE06-D3": -1.14, "ωB97M-V": -1.14}, {"member": "NH3", "note": "0.8 per nm²; N bonded to the surface's Hf at 2.36 Å, hydrogen-bonded, with 1 Hf–F bond of the slab opened; counted from a metastable form of the clean slab; its class is unchecked against measurements", "r²SCAN+rVV10": -1.42, "rev-vdW-DF2": -1.23, "RPBE-D3": -1.08, "HSE06-D3": -1.43, "ωB97M-V": -1.42}], "agreement": {"margin": 0.05, "all methods": {"on_each_member's_sign": {"agree": 4, "disagree": 0}, "on_each_pair's_order": {"agree": 3, "disagree": 2, "too_close_to_tell": 1}}, "rev-vdW-DF2 against r²SCAN+rVV10": {"on_each_member's_sign": {"agree": 4, "disagree": 0}, "on_each_pair's_order": {"agree": 5, "disagree": 1}, "mean_difference": -0.145, "mean_absolute_difference_as_percent_of_the_mean_size": 26.4, "mean_absolute_difference_in_changes_between_members_as_percent_of_their_mean_size": 91.9}, "RPBE-D3 against r²SCAN+rVV10": {"on_each_member's_sign": {"agree": 4, "disagree": 0}, "on_each_pair's_order": {"agree": 4, "disagree": 2}, "mean_difference": -0.0825, "mean_absolute_difference_as_percent_of_the_mean_size": 36.5, "mean_absolute_difference_in_changes_between_members_as_percent_of_their_mean_size": 125.3}, "HSE06-D3 against r²SCAN+rVV10": {"on_each_member's_sign": {"agree": 4, "disagree": 0}, "on_each_pair's_order": {"agree": 6, "disagree": 0}, "mean_difference": -0.0675, "mean_absolute_difference_as_percent_of_the_mean_size": 7.5, "mean_absolute_difference_in_changes_between_members_as_percent_of_their_mean_size": 27.0}, "ωB97M-V against r²SCAN+rVV10": {"on_each_member's_sign": {"agree": 4, "disagree": 0}, "on_each_pair's_order": {"agree": 5, "disagree": 0, "too_close_to_tell": 1}, "mean_difference": 0.06, "mean_absolute_difference_as_percent_of_the_mean_size": 5.1, "mean_absolute_difference_in_changes_between_members_as_percent_of_their_mean_size": 18.2}}}]}